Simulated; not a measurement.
{"material": "P4/nmm LaCuOS(001) on Pnma AlO₂H(100)", "family": "junctions of semiconductors and insulators", "design": {"substrate": "AlO2H", "film": "LaCuOS", "fit": 1}, "method": "One abrupt interface between two stoichiometric slabs in vacuum, at 0 K, with the film strained to the substrate. Indices are on the axes of each space group's standard setting. Each crystal was relaxed beforehand in r²SCAN+rVV10 in VASP. The learned potential PET-MAD ranked its faces and endings, and with D3 chose the arrangement, and but for magnetic metals and some other magnets set the film's thinning and inner displacements and each slab's far face, which DFT holds as they are. r²SCAN+rVV10 in our DFT code (PAW, 480 eV, dipole correction) relaxed up to 6 Å on each side of the interface, and the same atoms of each slab alone, for up to three pairs of endings. The values are those of the pair with the highest work of separation less the cost of its two cuts, which is the potential's less what the bare slabs gain in DFT. Band edges are those of the unstrained bulk crystals in HSE06, plus any spin–orbit shift from r²SCAN in VASP, lined up by the atoms' potentials in each slab's middle, and followed to the interface along any field there.", "check_against_measurements": {"summary": "The valence offsets were compared with published measurements on 103 pairs, whatever face was measured, and the conduction offsets on 40, many of them derived from measured gaps. They were 0.91 and 0.93 eV off (root mean square). Half of the valence offsets were within 0.38 eV, but 19 missed by over 1 eV, and the worst by 3.9 eV. Sorted afterwards, those with a face that is said to be made neutral by a partly filled plane, or with a warning of a field, did no better than predicting no change, and those with a gap of over 6 eV were about 1.2 eV off. The work and the dipole are unchecked. About a fifth of the library was added after this comparison: most of its magnets, ordered alloys and semimetals, every crystal of over 24 atoms, and those with Pr, Nd or a noble gas.", "properties": {"valence offset": {"bar": "missed, with a mean error in a change of 0.92 eV, against a bar of 0.35 and 1.76 for predicting no change", "least_change_taken_as_resolved": "0.95 eV"}, "conduction offset": {"bar": "missed, with a mean error in a change of 0.70 eV, against a bar of 0.35 and 1.42 for predicting no change", "least_change_taken_as_resolved": "0.95 eV"}}}, "warnings": ["Nothing tests how far the two crystals would react in time, or whether this interface could be grown. Other faces, endings or oxygen contents can give very different values."], "caution": "Some of these results are doubtful; see the notes after them.", "substrate": {"formula": "AlO2H", "space_group": "Pnma", "lattice_lengths_A": [9.377, 2.834, 4.359], "face": "(100)", "cells_in_the_ending": 1, "outer_planes_before_relaxing": "O, H at 0.3 Å, Al at 0.8 Å, O at 1.4 Å", "on_the_relaxed_bare_face": "each element's outermost atom lies at a depth of 0.0 Å for H, 0.4 Å for O and 1.4 Å for Al", "hse06_gap_eV": 7.85, "r2scan_rvv10_gap_without_spin_orbit_coupling_eV": 6.74, "spin_orbit_coupling_included": false, "bare_ionisation_energy_eV": 7.75, "bare_electron_affinity_eV": -0.11}, "film": {"formula": "LaCuOS", "space_group": "P4/nmm", "lattice_lengths_A": [3.965, 3.965, 8.464], "face": "(001)", "cells_in_the_ending": 1, "outer_planes_before_relaxing": "Cu, S at 1.3 Å, La at 3.0 Å (the cut goes through a plane of Cu₂, and leaves it partly filled, with Cu)", "on_the_relaxed_bare_face": "each element's outermost atom lies at a depth of 0.0 Å for Cu, 0.7 Å for S, 2.5 Å for La and 3.7 Å for O", "note": "The lattice lengths are the unstrained crystal's, and the bare levels the strained film's.", "hse06_gap_eV": 2.86, "r2scan_rvv10_gap_without_spin_orbit_coupling_eV": 1.91, "spin_orbit_coupling_included": true, "bare_ionisation_energy_eV": 5.2, "bare_electron_affinity_eV": 2.34}, "fit": "3 cells of LaCuOS(001) on 4 of AlO₂H(100), with [110] along [010], in 49.4 Å² and 200 atoms; the film is strained by +3.7% and +1.1% in the plane and −2.8% along its normal", "values": {"valence_offset_eV": 3.51, "conduction_offset_eV": -1.48, "work_of_separation_J_per_m2": 0.6, "shortest_distance_across_A": 2.14, "interface_dipole_eV": 0.96, "alignment": "straddling (type I), with the lower conduction edge in LaCuOS and the higher valence edge in LaCuOS"}, "standard_errors": {}, "definitions": {"valence_offset_eV": "The film's valence edge less the substrate's.", "conduction_offset_eV": "The film's conduction edge less the substrate's.", "work_of_separation_J_per_m2": "The energy to part the interface into two relaxed slabs, with the film still strained.", "shortest_distance_across_A": "The shortest distance between an atom of the substrate and one of the film.", "interface_dipole_eV": "How far joining raises the film's levels against the substrate's, from where a common vacuum level puts them."}, "search": ["the learned potential PET-MAD, with D3's dispersion, relaxed 32 placings, and has a work of separation of 0.69 J/m² for this one", "AlO₂H ends, before relaxing and in one cell of its face, in O, H at 0.3 Å, Al at 0.8 Å, O at 1.4 Å", "LaCuOS ends, before relaxing and in one cell of its face, in Cu, S at 1.3 Å, La at 3.0 Å (the cut goes through a plane of Cu₂, and leaves it partly filled, with Cu)"], "other_endings": [], "bonding": "shortest distance across 2.14 Å (Cu–O, the film's atom first); contacts within 1.17 times their covalent radii and 0.7 Å of both atoms' shortest: Cu–O 4.0 per nm² at 2.14–2.18 Å", "structure": {"cell_A": [[-5.668, 0.0, 0.0], [-2.834, -8.719, 0.0], [0.0, 0.0, 57.6]], "symbols": "O H Al O O Al H O O H Al O O Al H O O H Al O O Al H O O H Al O O Al H O O H Al O O Al H O O H Al O O Al H O O H Al O O Al H O O H Al O O Al H O O H Al O O Al H O O H Al O O Al H O O H Al O O Al H O O H Al O O Al H O O H Al O O Al H O O H Al O O Al H O O H Al O O Al H O O H Al O O Al H O Cu S La O O La S Cu Cu S La O O La S Cu Cu S La O O La S Cu Cu S La O O La S Cu Cu S La O O La S Cu Cu S La O O La S Cu Cu S La O O La S Cu Cu S La O O La S Cu Cu S La O O La S Cu", "substrate_atoms": 128, "positions_from_the_learned_potential_A": [[-4.96, -3.8, 6.94], [-4.96, -2.83, 6.9], [-3.54, -0.19, 7.94], [-4.96, -1.32, 8.35], [-3.54, -3.46, 9.38], [-4.96, -2.38, 9.85], [-3.54, -0.37, 10.39], [-3.54, -1.32, 10.71], [-4.96, -3.05, 11.73], [-4.96, -3.99, 12.07], [-3.54, -1.98, 12.56], [-4.96, -0.9, 13.08], [-3.54, -3.08, 14.05], [-4.96, -4.16, 14.57], [-3.54, -1.81, 15.06], [-3.54, -0.87, 15.4], [-4.96, -3.49, 16.41], [-4.96, -2.55, 16.76], [-3.54, -0.2, 17.25], [-4.96, -1.28, 17.76], [-3.54, -3.46, 18.74], [-4.96, -2.38, 19.26], [-3.54, -0.37, 19.75], [-3.54, -1.31, 20.09], [-4.95, -3.04, 21.13], [-4.97, -3.98, 21.44], [-3.55, -1.98, 21.96], [-4.96, -0.91, 22.48], [-3.54, -3.06, 23.53], [-4.96, -4.18, 23.89], [-3.53, -1.63, 24.7], [-3.55, -0.66, 24.86], [-2.12, -3.8, 6.94], [-2.12, -2.83, 6.9], [-0.71, -0.19, 7.94], [-2.13, -1.32, 8.35], [-6.38, -3.46, 9.38], [-2.13, -2.38, 9.85], [-0.71, -0.37, 10.39], [-0.71, -1.32, 10.71], [-2.13, -3.05, 11.73], [-2.13, -3.99, 12.07], [-0.71, -1.98, 12.56], [-2.13, -0.9, 13.08], [-6.38, -3.08, 14.05], [-2.13, -4.16, 14.57], [-0.71, -1.81, 15.06], [-0.71, -0.87, 15.4], [-2.13, -3.49, 16.41], [-2.13, -2.55, 16.76], [-0.71, -0.2, 17.25], [-2.13, -1.28, 17.76], [-6.38, -3.46, 18.74], [-2.13, -2.38, 19.26], [-0.71, -0.37, 19.75], [-0.71, -1.31, 20.09], [-2.14, -3.04, 21.13], [-2.12, -3.99, 21.43], [-0.71, -1.98, 21.97], [-2.13, -0.91, 22.47], [-6.37, -3.1, 23.41], [-2.12, -4.17, 23.87], [-0.8, -0.92, 25.75], [-0.73, -0.37, 24.95], [-4.96, -8.16, 6.94], [-4.96, -7.19, 6.9], [-3.54, -4.55, 7.94], [-4.96, -5.68, 8.35], [-3.54, -7.82, 9.38], [-4.96, -6.74, 9.85], [-3.54, -4.73, 10.39], [-3.54, -5.68, 10.71], [-4.96, -7.41, 11.73], [-4.96, -8.35, 12.07], [-3.54, -6.34, 12.56], [-4.96, -5.26, 13.08], [-3.54, -7.44, 14.05], [-4.96, -8.52, 14.57], [-3.54, -6.17, 15.06], [-3.54, -5.23, 15.4], [-4.96, -7.85, 16.41], [-4.96, -6.91, 16.76], [-3.54, -4.56, 17.25], [-4.96, -5.64, 17.76], [-3.54, -7.82, 18.74], [-4.96, -6.74, 19.26], [-3.54, -4.73, 19.75], [-3.54, -5.67, 20.09], [-4.96, -7.41, 21.11], [-4.96, -8.35, 21.42], [-3.54, -6.33, 21.91], [-4.96, -5.27, 22.46], [-3.54, -7.39, 23.4], [-4.96, -8.51, 23.87], [-3.52, -6.07, 24.41], [-3.52, -5.15, 24.8], [-7.79, -8.16, 6.94], [-7.79, -7.19, 6.9], [-6.38, -4.55, 7.94], [-2.13, -5.68, 8.35], [-6.38, -7.82, 9.38], [-7.79, -6.74, 9.85], [-6.38, -4.73, 10.39], [-6.38, -5.68, 10.71], [-7.79, -7.41, 11.73], [-7.79, -8.35, 12.07], [-6.38, -6.34, 12.56], [-2.13, -5.26, 13.08], [-6.38, -7.44, 14.05], [-7.79, -8.52, 14.57], [-6.38, -6.17, 15.06], [-6.38, -5.23, 15.4], [-7.79, -7.85, 16.41], [-7.79, -6.91, 16.76], [-6.38, -4.56, 17.25], [-2.13, -5.64, 17.76], [-6.38, -7.82, 18.74], [-7.79, -6.74, 19.26], [-6.38, -4.73, 19.75], [-6.38, -5.67, 20.09], [-7.79, -7.41, 21.11], [-7.8, -8.35, 21.43], [-6.38, -6.35, 21.97], [-2.12, -5.27, 22.45], [-6.38, -7.41, 23.48], [-7.8, -8.51, 23.9], [-6.4, -5.55, 25.59], [-6.39, -4.74, 25.05], [-0.49, -0.18, 50.7], [-4.74, -7.45, 49.97], [-1.91, -1.61, 48.23], [-0.5, -0.16, 47.03], [-3.33, -0.16, 47.01], [-4.75, -7.43, 45.8], [-1.91, -1.62, 44.23], [-0.5, -0.16, 42.94], [-3.33, -0.16, 42.94], [-4.75, -7.43, 41.64], [-1.91, -1.62, 40.05], [-0.5, -0.16, 38.82], [-3.33, -0.16, 38.82], [-4.75, -7.43, 37.6], [-1.91, -1.62, 36.0], [-0.5, -0.16, 34.71], [-3.33, -0.16, 34.71], [-4.75, -7.43, 33.41], [-1.92, -1.59, 31.79], [-0.5, -0.16, 30.58], [-3.33, -0.16, 30.55], [-4.75, -7.41, 29.34], [-1.87, -1.66, 27.69], [-3.37, -0.2, 26.91], [-3.32, -3.09, 50.7], [-4.74, -1.64, 49.97], [-4.75, -4.52, 48.23], [-3.33, -3.07, 47.03], [-6.16, -3.07, 47.01], [-4.75, -1.62, 45.8], [-4.75, -4.52, 44.23], [-3.33, -3.07, 42.94], [-6.16, -3.07, 42.94], [-4.75, -1.62, 41.64], [-4.75, -4.52, 40.05], [-3.33, -3.07, 38.82], [-6.17, -3.07, 38.82], [-4.75, -1.62, 37.6], [-4.75, -4.52, 36.0], [-3.33, -3.07, 34.71], [-6.16, -3.07, 34.71], [-4.75, -1.62, 33.41], [-4.75, -4.53, 31.81], [-3.33, -3.06, 30.64], [-6.17, -3.06, 30.62], [-4.76, -1.64, 29.36], [-4.72, -4.49, 27.87], [-6.26, -3.25, 26.89], [-6.15, -5.99, 50.7], [-1.91, -4.54, 49.97], [-7.58, -7.43, 48.23], [-6.16, -5.98, 47.03], [-3.33, -5.98, 47.01], [-1.91, -4.52, 45.8], [-7.58, -7.43, 44.23], [-6.16, -5.98, 42.94], [-3.33, -5.98, 42.94], [-1.91, -4.53, 41.64], [-7.58, -7.43, 40.05], [-6.17, -5.98, 38.82], [-3.33, -5.98, 38.82], [-1.91, -4.52, 37.6], [-7.58, -7.43, 36.0], [-6.16, -5.98, 34.71], [-3.33, -5.98, 34.71], [-1.91, -4.53, 33.41], [-7.58, -7.45, 31.79], [-6.16, -5.99, 30.63], [-3.33, -5.99, 30.61], [-1.92, -4.53, 29.41], [-7.52, -7.3, 27.62], [-3.28, -5.81, 26.83]], "relaxed_positions_A": [[-4.96, -3.8, 6.94], [-4.96, -2.83, 6.9], [-3.54, -0.19, 7.94], [-4.96, -1.32, 8.35], [-3.54, -3.46, 9.38], [-4.96, -2.38, 9.85], [-3.54, -0.37, 10.39], [-3.54, -1.32, 10.71], [-4.96, -3.05, 11.73], [-4.96, -3.99, 12.07], [-3.54, -1.98, 12.56], [-4.96, -0.9, 13.08], [-3.54, -3.08, 14.05], [-4.96, -4.16, 14.57], [-3.54, -1.81, 15.06], [-3.54, -0.87, 15.4], [-4.96, -3.49, 16.41], [-4.96, -2.55, 16.76], [-3.54, -0.2, 17.25], [-4.96, -1.28, 17.76], [-3.54, -3.46, 18.74], [-4.96, -2.38, 19.26], [-3.54, -0.37, 19.75], [-3.54, -1.31, 20.09], [-4.95, -3.04, 21.11], [-4.97, -3.98, 21.43], [-3.55, -1.98, 21.99], [-4.96, -0.91, 22.48], [-3.54, -3.06, 23.52], [-4.97, -4.19, 23.91], [-3.53, -1.62, 24.76], [-3.55, -0.65, 24.86], [-2.12, -3.8, 6.94], [-2.12, -2.83, 6.9], [-0.71, -0.19, 7.94], [-2.13, -1.32, 8.35], [-6.38, -3.46, 9.38], [-2.13, -2.38, 9.85], [-0.71, -0.37, 10.39], [-0.71, -1.32, 10.71], [-2.13, -3.05, 11.73], [-2.13, -3.99, 12.07], [-0.71, -1.98, 12.56], [-2.13, -0.9, 13.08], [-6.38, -3.08, 14.05], [-2.13, -4.16, 14.57], [-0.71, -1.81, 15.06], [-0.71, -0.87, 15.4], [-2.13, -3.49, 16.41], [-2.13, -2.55, 16.76], [-0.71, -0.2, 17.25], [-2.13, -1.28, 17.76], [-6.38, -3.46, 18.74], [-2.13, -2.38, 19.26], [-0.71, -0.37, 19.75], [-0.71, -1.31, 20.09], [-2.14, -3.04, 21.11], [-2.12, -3.98, 21.43], [-0.71, -1.99, 21.98], [-2.13, -0.92, 22.47], [-6.37, -3.12, 23.4], [-2.12, -4.18, 23.89], [-0.8, -0.9, 25.77], [-0.73, -0.38, 24.95], [-4.96, -8.16, 6.94], [-4.96, -7.19, 6.9], [-3.54, -4.55, 7.94], [-4.96, -5.68, 8.35], [-3.54, -7.82, 9.38], [-4.96, -6.74, 9.85], [-3.54, -4.73, 10.39], [-3.54, -5.68, 10.71], [-4.96, -7.41, 11.73], [-4.96, -8.35, 12.07], [-3.54, -6.34, 12.56], [-4.96, -5.26, 13.08], [-3.54, -7.44, 14.05], [-4.96, -8.52, 14.57], [-3.54, -6.17, 15.06], [-3.54, -5.23, 15.4], [-4.96, -7.85, 16.41], [-4.96, -6.91, 16.76], [-3.54, -4.56, 17.25], [-4.96, -5.64, 17.76], [-3.54, -7.82, 18.74], [-4.96, -6.74, 19.26], [-3.54, -4.73, 19.75], [-3.54, -5.67, 20.09], [-4.97, -7.41, 21.1], [-4.96, -8.35, 21.41], [-3.54, -6.33, 21.92], [-4.96, -5.28, 22.46], [-3.54, -7.4, 23.39], [-4.96, -8.51, 23.88], [-3.53, -6.08, 24.43], [-3.53, -5.15, 24.79], [-7.79, -8.16, 6.94], [-7.79, -7.19, 6.9], [-6.38, -4.55, 7.94], [-2.13, -5.68, 8.35], [-6.38, -7.82, 9.38], [-7.79, -6.74, 9.85], [-6.38, -4.73, 10.39], [-6.38, -5.68, 10.71], [-7.79, -7.41, 11.73], [-7.79, -8.35, 12.07], [-6.38, -6.34, 12.56], [-2.13, -5.26, 13.08], [-6.38, -7.44, 14.05], [-7.79, -8.52, 14.57], [-6.38, -6.17, 15.06], [-6.38, -5.23, 15.4], [-7.79, -7.85, 16.41], [-7.79, -6.91, 16.76], [-6.38, -4.56, 17.25], [-2.13, -5.64, 17.76], [-6.38, -7.82, 18.74], [-7.79, -6.74, 19.26], [-6.38, -4.73, 19.75], [-6.38, -5.67, 20.09], [-7.79, -7.41, 21.1], [-7.8, -8.35, 21.42], [-6.38, -6.35, 21.98], [-2.12, -5.28, 22.45], [-6.38, -7.43, 23.47], [-7.8, -8.51, 23.91], [-6.4, -5.53, 25.62], [-6.39, -4.78, 25.01], [-0.46, -0.14, 50.79], [-4.71, -7.4, 50.07], [-1.89, -1.57, 48.32], [-0.47, -0.12, 47.13], [-3.3, -0.12, 47.11], [-4.72, -7.38, 45.89], [-1.88, -1.57, 44.33], [-0.47, -0.12, 43.03], [-3.3, -0.12, 43.04], [-4.72, -7.39, 41.74], [-1.88, -1.57, 40.14], [-0.47, -0.12, 38.92], [-3.3, -0.12, 38.92], [-4.72, -7.38, 37.7], [-1.88, -1.57, 36.1], [-0.47, -0.12, 34.81], [-3.3, -0.12, 34.81], [-4.72, -7.39, 33.51], [-1.88, -1.55, 31.91], [-0.46, -0.11, 30.66], [-3.29, -0.11, 30.64], [-4.72, -7.36, 29.43], [-1.86, -1.57, 27.72], [-3.35, -0.13, 26.93], [-3.29, -3.04, 50.79], [-4.71, -1.59, 50.07], [-4.72, -4.48, 48.32], [-3.3, -3.03, 47.13], [-6.14, -3.02, 47.11], [-4.72, -1.57, 45.89], [-4.72, -4.48, 44.33], [-3.3, -3.02, 43.03], [-6.14, -3.03, 43.04], [-4.72, -1.57, 41.74], [-4.72, -4.48, 40.14], [-3.3, -3.03, 38.92], [-6.14, -3.03, 38.92], [-4.72, -1.57, 37.7], [-4.72, -4.48, 36.1], [-3.3, -3.02, 34.81], [-6.14, -3.03, 34.81], [-4.72, -1.57, 33.51], [-4.71, -4.48, 31.93], [-3.29, -3.01, 30.72], [-6.13, -3.01, 30.7], [-4.72, -1.59, 29.47], [-4.68, -4.41, 27.86], [-6.19, -3.12, 26.96], [-6.13, -5.95, 50.79], [-1.88, -4.5, 50.07], [-7.55, -7.38, 48.32], [-6.14, -5.93, 47.13], [-3.3, -5.93, 47.11], [-1.88, -4.48, 45.89], [-7.55, -7.39, 44.33], [-6.14, -5.93, 43.03], [-3.3, -5.93, 43.04], [-1.88, -4.48, 41.74], [-7.55, -7.38, 40.14], [-6.14, -5.93, 38.92], [-3.3, -5.93, 38.92], [-1.89, -4.48, 37.7], [-7.55, -7.39, 36.1], [-6.14, -5.93, 34.81], [-3.3, -5.93, 34.81], [-1.88, -4.48, 33.51], [-7.55, -7.39, 31.91], [-6.13, -5.94, 30.71], [-3.3, -5.94, 30.68], [-1.88, -4.48, 29.5], [-7.49, -7.23, 27.63], [-3.27, -5.78, 26.87]], "largest_force_eV_per_A": 0.181}, "notes_on_the_results": {"warnings": ["LaCuOS's bare levels, and so the dipole, are those of its partly filled plane, and may be far from a real surface's. So may the line-up, where the crystals hardly bond.", "The joined cell has rearranged, moving an atom of H in AlO₂H by 1.6 Å, and another search could end elsewhere."]}, "run_times": ["structure search with the learned potential PET-MAD and D3 (200 atoms): 555 s on 16 vCPUs (AMD EPYC).", "r²SCAN+rVV10 potentials and edges of a bulk crystal in our DFT code, 2 runs (8 to 16 atoms): 4 to 8 s each on 16 vCPUs (AMD EPYC).", "HSE06 band edges of a bulk crystal in our DFT code, 2 runs (8 to 16 atoms): 5 to 9 s each on 16 vCPUs (AMD EPYC).", "r²SCAN+rVV10 relaxation of a slab in our DFT code, 3 runs (72 to 200 atoms): 73 to 1,100 s each on 16 vCPUs (Intel Xeon).", "r²SCAN+rVV10 single point of a slab in our DFT code, 3 runs (72 to 200 atoms): 65 to 329 s each on 16 vCPUs (Intel Xeon)."]}